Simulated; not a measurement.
{"film": "amorphous In–Zn oxide (In:Zn = 2:1)", "defect": "an added H₂ molecule", "series": "H₂ molecules in amorphous In–Zn oxide (In:Zn = 2:1), from site to site", "method": "Plane-wave PAW DFT in our DFT code, at the one k-point (¼, ¼, ¼) and at the film's own fixed lattice. r²SCAN found the structures, with the middle of a smooth cutoff at 330 eV in the searches and then at 540 eV. HSE06, DD-PBE0 and HISS are single points at those structures, at 510 eV. DD-PBE0 has 1/ε∞ = 0.246 of exact exchange, by the film's calculated ε∞, and HISS is a double range-separated hybrid. An even number of electrons was relaxed without spin, and then tested for a lower magnetic state in r²SCAN, but in the hybrids only at saddles with a narrow gap. \"HSE06, relaxed\" is no single point, but has each structure converged again in HSE06. At each charge DFT relaxed starting structures about the site, and for a full shell that stayed there a learned potential proposed more. The lowest form at the site was taken, which needn't be the lowest in the cell. Where hops were searched, it then settled, step by step, into any lower minimum that it reaches with its electrons kept, either over less than 0.2 eV or, if that minimum is no hop away, by a way no higher than its lowest hop. Values are for the settled form unless they say otherwise. Only intact H₂ was searched, and a split pair may lie lower. Its turning is treated as a harmonic vibration, which is crude in a wide void. A hop moves an O or H by over 1.5 Å to another site, or changes what an H is bonded to. It keeps any trapped electrons at every minimum and saddle on its way, and in r²SCAN has a barrier back of at least 0.15 eV. Its barrier is r²SCAN's highest saddle over the start, with no zero-point energy or correction for images. Where it has several, those within 0.1 eV of that one were tested too, and some lower ones, as where its prefactor is large. Its rate adds the waiting time over any of them that lengthens the wait by a quarter or more in some method. An untested one may still be the slowest. A rate is along that one way, and counts no time in any minimum but the start. A hop's end may fall further. A single hop may be undone, so these aren't the activation energies of diffusion. Climbing-image nudged elastic bands (NEBs) ran towards the likeliest neighbouring minima. A saddle was sought at each hump, and any that converged was relaxed down both sides, until saddles, or NEBs with no hump, joined the two ends, or a few rounds had run. The lowest hops found are given, with each sort of end in turn. Rates are from harmonic transition-state theory with quantum modes and no thermal expansion, times Skodje and Truhlar's tunnelling factor for a parabolic barrier. A prefactor is one saddle's rate divided by exp(−barrier/kT), so it includes the zero-point energy, which the barrier leaves out. Every method's rate has r²SCAN's prefactor, in which any other mode within 15 cm⁻¹ of zero counts as 15. The modes are the whole cell's, at the lower cutoff. Structures and charges are r²SCAN's. In, Ga and Zn count as bonded to O within 2.65, 2.35 and 2.5 Å, and to H within 2.45, 2.2 and 2.25. A bond to O is broken or made if it passes that by 0.15 Å on both sides. Coordinates are in Å from the O, the vacant site, the H or the middle of two H.", "film's_making": "The film is modelled by 8 cubic, periodic and stoichiometric cells of 168 atoms, with no surface and no hydrogen of their own. A learned potential cooled each from a melt, at 30 K/ps from 1,900 to 700 K, at no pressure. Most compositions were cooled more slowly, but those like this one then tend to crystallise. r²SCAN relaxed the cells to zero pressure, though a cube keeps a shear stress of about 1 GPa, and aged them: it put a vacancy (neutral, and +2) or a proton at each O, or a hydride beside each metal atom, relaxed, undid that and relaxed again, and kept any form that was over 0.04 eV lower with no O–O or metal–metal bond. A wider search can still find lower ones. A sputtered or ALD film isn't made so, and its structure may differ.", "known_errors": "At 34 sites r²SCAN's search was repeated with twice the effort and another seed. Of their 50 lowest barriers, 37 stayed within 0.05 eV. The rest moved by a median of 24%, and three several-fold, mostly as the defect began in another form. At the full cutoff and with opposite finite differences, 12 hops' r²SCAN prefactors moved by 0.08 of a decade (root mean square; 20%), but the harmonic approximation itself wasn't tested. Converged again in cells eight times as large, in r²SCAN at the lower cutoff, 61 barriers moved by 0.10 eV (root mean square; 12% of their mean), and most where the defect rearranges the film widely. Nine more had saddles whose filled level lay over r²SCAN's conduction edge or within 0.3 eV of it, and at least four of those ionised. Even with their electrons kept at the defect, the nine fell by 25% on average (17% in HSE06 at those structures), and two by over 75%. At the same structures, 31 r²SCAN barriers differed in VASP by 0.05 eV (root mean square; 6%). Against the RPA at the same structures, 36 barriers of defects with H were on average 12% lower in r²SCAN, and 7 to 8% in HSE06 and DD-PBE0, while HISS's scattered by 12%. For 24 of bare vacancies, the root mean square difference was 5% in HSE06 and DD-PBE0, 10% in r²SCAN and 14% in HISS.", "lab_check": "We found no measured barrier or rate that is known to be this defect's, so these values are unchecked. Models of films' anneals and transistors' drift that were built on like calculations have missed their tests against measurements.", "cell": {"atoms": "In48 Zn24 O96", "side_Å": 12.98, "film's_density_g/cm³": 6.48}, "site": "cell 5, site 146, an O that was chosen beside its cell's widest void", "charges": [{"charge": "0", "start": {"hydrogen_is": "one H on metal and a hydroxyl", "hydrogen": [{"nearest_O_Å": 1.0, "next_O_Å": 2.7, "between_those_O_Å": 3.05, "nearest_O's_metals": "Zn at 2.03 Å (4 O), In at 2.17 Å (6 O), In at 2.40 Å (6 O)", "other_H_Å": 1.485, "Bader_charge_e": 0.56}, {"nearest_O_Å": 2.478, "its_metals": "Zn at 1.65 Å (4 O)", "other_H_Å": 1.485, "Bader_charge_e": -0.47}]}, "search": "66 relaxations at neighbouring places, 40 NEBs and 42 saddles", "hops": [{"hop": "the proton moves to another O", "saddles_on_the_way": 2, "places_move,_whichever_atoms_take_them,_by_Å": {"the hydroxyl's O": 4.21, "the proton": 2.7, "the hydride": 0.32}, "film's_change": {"furthest_move": "O by 0.57 Å", "move_over_0.5_Å": "1 O and 1 In", "bonds_broken": "3 In–O", "bonds_made": "2 In–O"}, "saddle": {"its_unstable_mode_moves_most": "H", "hydrogen": [{"nearest_O_Å": 2.267, "its_metals": "Zn at 1.85 Å (4 O)", "other_H_Å": 0.942, "Bader_charge_e": -0.38}, {"nearest_O_Å": 1.326, "next_O_Å": 2.61, "between_those_O_Å": 2.88, "nearest_O's_metals": "Zn at 1.95 Å (4 O), In at 2.18 Å (5 O), In at 2.26 Å (6 O)", "other_H_Å": 0.942, "Bader_charge_e": 0.36}], "atoms_within_3.5_Å_of_the_moving_H_xyz": "H 0.00 0.00 0.00; H -0.54 0.77 0.01; O 0.82 -1.04 -0.01; Zn 0.44 2.25 -0.52; In 2.27 0.04 1.20; Zn -0.23 -2.43 0.88; O 1.54 1.09 -1.80; In 0.95 -0.96 -2.26; O -1.54 -1.27 1.85; Zn -2.61 -0.71 0.39; O -1.13 -1.16 -2.46; O 1.92 2.06 0.96; O 1.36 -0.89 2.87; O -0.63 1.82 2.74; In -0.57 -0.11 3.41; O -3.28 0.17 -1.19", "imaginary_wavenumber_cm⁻¹": 712}, "end": {"hydrogen_is": "one H on metal and a hydroxyl", "hydrogen": [{"nearest_O_Å": 2.462, "its_metals": "Zn at 1.66 Å (4 O)", "other_H_Å": 1.463, "Bader_charge_e": -0.46}, {"nearest_O_Å": 1.005, "next_O_Å": 2.66, "between_those_O_Å": 2.88, "nearest_O's_metals": "Zn at 1.99 Å (4 O), In at 2.26 Å (5 O), In at 2.36 Å (6 O)", "other_H_Å": 1.463, "Bader_charge_e": 0.55}]}, "end_over_the_start_eV": {"r²SCAN": 0.44, "HSE06": 0.58, "DD-PBE0": 0.57, "HISS": 0.73}, "barrier_eV": {"r²SCAN": 0.68, "HSE06": 0.91, "DD-PBE0": 0.9, "HISS": 1.11, "HSE06, relaxed": 0.9}, "barrier's_range_across_methods": {"eV": 0.43, "percent_of_their_mean": 48}, "zero-point_change_eV": -0.15, "rates": {"100 °C": {"prefactor_THz": 1500.0, "log10_of_the_rate_per_second": {"r²SCAN": 6.0, "HSE06": 2.9, "DD-PBE0": 3.0, "HISS": 0.1, "HSE06, relaxed": 3.0}, "range_in_decades": 5.9, "H's_rate_over_D's": 3.2}, "250 °C": {"prefactor_THz": 490.0, "log10_of_the_rate_per_second": {"r²SCAN": 8.1, "HSE06": 6.0, "DD-PBE0": 6.0, "HISS": 4.0, "HSE06, relaxed": 6.0}, "range_in_decades": 4.2, "H's_rate_over_D's": 2.3}, "400 °C": {"prefactor_THz": 280.0, "log10_of_the_rate_per_second": {"r²SCAN": 9.4, "HSE06": 7.7, "DD-PBE0": 7.7, "HISS": 6.1, "HSE06, relaxed": 7.7}, "range_in_decades": 3.2, "H's_rate_over_D's": 1.9}}, "notes": ["At the end, relaxing in HSE06 led to another structure, with a move of 0.5 Å, so that has no value."]}, {"hop": "the proton moves to another O", "saddles_on_the_way": 2, "places_move,_whichever_atoms_take_them,_by_Å": {"the hydroxyl's O": 5.42, "the proton": 3.48, "the hydride": 0.33}, "film's_change": {"furthest_move": "O by 0.92 Å", "move_over_0.5_Å": "2 O", "bonds_broken": "2 In–O", "bonds_made": "1 In–O"}, "saddle": {"its_unstable_mode_moves_most": "H", "hydrogen": [{"nearest_O_Å": 2.259, "its_metals": "Zn at 1.88 Å (4 O)", "other_H_Å": 0.935, "Bader_charge_e": -0.38}, {"nearest_O_Å": 1.327, "next_O_Å": 2.37, "between_those_O_Å": 2.78, "nearest_O's_metals": "In at 2.12 Å (6 O), In at 2.18 Å (5 O), In at 2.47 Å (6 O)", "its_metals": "Zn at 2.13 Å (4 O)", "other_H_Å": 0.935, "Bader_charge_e": 0.35}], "atoms_within_3.5_Å_of_the_moving_H_xyz": "H 0.00 0.00 0.00; H 0.10 0.46 0.81; O -0.01 -0.59 -1.19; Zn -1.44 -0.32 1.53; O -2.32 0.49 -0.07; In 2.10 -0.65 -1.10; In -1.62 0.51 -2.17; O 2.33 -1.07 1.12; O 2.59 1.42 -0.61; Zn 1.02 -2.01 2.19; Zn 1.61 2.71 0.57; O -0.43 -0.96 3.04; In -2.04 2.49 0.70; O -0.21 3.32 0.01; O -2.20 -2.20 1.18; Zn -2.63 -2.13 -0.70", "imaginary_wavenumber_cm⁻¹": 756}, "end": {"hydrogen_is": "one H on metal and a hydroxyl", "hydrogen": [{"nearest_O_Å": 2.646, "its_metals": "Zn at 1.63 Å (4 O)", "other_H_Å": 1.682, "Bader_charge_e": -0.45}, {"nearest_O_Å": 0.978, "next_O_Å": 2.38, "between_those_O_Å": 2.7, "nearest_O's_metals": "In at 2.12 Å (6 O), In at 2.17 Å (6 O)", "other_H_Å": 1.682, "Bader_charge_e": 0.56}]}, "end_over_the_start_eV": {"r²SCAN": 0.11, "HSE06": 0.14, "DD-PBE0": 0.14, "HISS": 0.18, "HSE06, relaxed": 0.14}, "barrier_eV": {"r²SCAN": 0.76, "HSE06": 0.92, "DD-PBE0": 0.92, "HISS": 1.11, "HSE06, relaxed": 0.93}, "barrier's_range_across_methods": {"eV": 0.35, "percent_of_their_mean": 38}, "zero-point_change_eV": -0.15, "rates": {"100 °C": {"prefactor_THz": 5400.0, "log10_of_the_rate_per_second": {"r²SCAN": 5.5, "HSE06": 3.3, "DD-PBE0": 3.2, "HISS": 0.8, "HSE06, relaxed": 3.2}, "range_in_decades": 4.7, "H's_rate_over_D's": 3.2}, "250 °C": {"prefactor_THz": 1800.0, "log10_of_the_rate_per_second": {"r²SCAN": 8.0, "HSE06": 6.4, "DD-PBE0": 6.3, "HISS": 4.6, "HSE06, relaxed": 6.3}, "range_in_decades": 3.4, "H's_rate_over_D's": 2.3}, "400 °C": {"prefactor_THz": 1000.0, "log10_of_the_rate_per_second": {"r²SCAN": 9.3, "HSE06": 8.1, "DD-PBE0": 8.1, "HISS": 6.7, "HSE06, relaxed": 8.1}, "range_in_decades": 2.6, "H's_rate_over_D's": 1.9}}, "notes": ["Its prefactor is unusually large, as the modes are much softer at the saddle. The harmonic rate may be too high, or another of its saddles may limit it."]}, {"hop": "from one H on metal and a hydroxyl to H₂", "saddles_on_the_way": 2, "H_moves_Å": [4.82, 4.16], "film's_change": {"furthest_move": "O by 0.32 Å"}, "saddle": {"its_unstable_mode_moves_most": "H", "hydrogen": [{"nearest_O_Å": 1.955, "other_H_Å": 0.75, "Bader_charge_e": -0.02}, {"nearest_O_Å": 1.98, "its_metals": "In at 2.29 Å (5 O)", "other_H_Å": 0.75, "Bader_charge_e": -0.02}], "atoms_within_3.5_Å_of_the_moving_H_xyz": "H 0.00 0.00 0.00; H -0.04 0.75 -0.03; O -0.29 -1.90 -0.49; In -1.77 -0.50 -1.36; In 1.81 -1.62 -0.28; O 2.42 0.48 0.18; O -2.40 -0.43 0.74; O -0.39 2.48 0.80; Zn 1.54 1.88 1.33; O -2.10 1.59 -1.32; In -2.22 1.61 1.47; Zn -1.74 -1.31 2.32; Zn 2.38 1.60 -1.43; O 2.08 -1.93 1.90; In -0.73 3.10 -1.26; O -0.65 -1.15 -3.17", "imaginary_wavenumber_cm⁻¹": 225}, "end": {"hydrogen_is": "H₂", "hydrogen": [{"nearest_O_Å": 2.349, "other_H_Å": 0.749, "Bader_charge_e": -0.01}, {"nearest_O_Å": 2.449, "other_H_Å": 0.749, "Bader_charge_e": -0.02}]}, "end_over_the_start_eV": {"r²SCAN": 0.61, "HSE06": 0.76, "DD-PBE0": 0.76, "HISS": 0.84, "HSE06, relaxed": 0.76}, "barrier_eV": {"r²SCAN": 0.95, "HSE06": 1.09, "DD-PBE0": 1.08, "HISS": 1.19, "HSE06, relaxed": 1.09}, "barrier's_range_across_methods": {"eV": 0.25, "percent_of_their_mean": 23}, "zero-point_change_eV": -0.07, "rates": {"100 °C": {"prefactor_THz": 81.0, "log10_of_the_rate_per_second": {"r²SCAN": 1.1, "HSE06": -0.8, "DD-PBE0": -0.7, "HISS": -2.2, "HSE06, relaxed": -0.8}, "range_in_decades": 3.3, "H's_rate_over_D's": 1.4}, "250 °C": {"prefactor_THz": 65.0, "log10_of_the_rate_per_second": {"r²SCAN": 4.7, "HSE06": 3.3, "DD-PBE0": 3.4, "HISS": 2.3, "HSE06, relaxed": 3.3}, "range_in_decades": 2.4, "H's_rate_over_D's": 1.3}, "400 °C": {"prefactor_THz": 63.0, "log10_of_the_rate_per_second": {"r²SCAN": 6.7, "HSE06": 5.7, "DD-PBE0": 5.7, "HISS": 4.9, "HSE06, relaxed": 5.7}, "range_in_decades": 1.8, "H's_rate_over_D's": 1.2}}}]}], "note_on_the_runs": "A run of rough relaxations has up to four, with the time of all and the steps of the longest.", "run_times": ["rough r²SCAN relaxations of a search, in our DFT code, 9 runs (170 atoms): 153 to 914 s each on 4 vCPUs (AMD EPYC, Intel Xeon).", "rough r²SCAN bands, with their saddles and descents, in our DFT code, 40 runs (170 atoms): 84 to 2,584 s each on 8 vCPUs (AMD EPYC).", "rough r²SCAN relaxations of a search, in our DFT code, 9 runs (170 atoms): 66 to 336 s each on 8 vCPUs (AMD EPYC).", "r²SCAN saddle search and single point, in our DFT code, 3 runs (170 atoms): 292 to 342 s each on 8 vCPUs (AMD EPYC).", "single points in HSE06, DD-PBE0, HISS, with the search for lower states, in our DFT code, 2 runs (170 atoms): 40 to 44 s each on one H100.", "HSE06 saddle search and single point, in our DFT code (170 atoms): 28 s on one H200.", "r²SCAN relaxation and single point, in our DFT code, 3 runs (170 atoms): 224 to 261 s each on 8 vCPUs (AMD EPYC).", "HSE06 relaxation and single point, in our DFT code, 3 runs (170 atoms): 21 to 27 s each on one H200.", "the whole cell's rough r²SCAN force constants, by finite differences, in our DFT code, 4 runs (170 atoms): 176 to 215 s each on one H200.", "single points in HSE06, DD-PBE0, HISS, with the search for lower states, in our DFT code, 4 runs (170 atoms): 38 to 85 s each on one H200.", "HSE06 saddle search and single point, in our DFT code, 2 runs (170 atoms): 29 to 33 s each on one H100."]}